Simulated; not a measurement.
{"property": "nucleation of a metal on a surface: a small cluster, flat against heaped", "metal": "Au", "atoms": 3, "substrate": "bare InP(110)", "series": ["Au clusters on bare InP(110), by the number of atoms", "Clusters of 3 atoms on bare InP(110), by the metal", "Clusters of 3 Au atoms, by the substrate"], "slab": "The slab was cut from the bulk crystal, with 5 atomic layers and a bare, relaxed back. The lowest 2 are held. Its cell has 60 atoms.", "method": "Plane-wave PAW DFT, with a dipole correction, a 2×2 k-mesh shifted off Γ and 0.03 eV of Gaussian smearing, from which the energies are extrapolated to none. r²SCAN+rVV10 (cutoff 450 eV) chose the structures. PBEsol (420 eV) and rev-vdW-DF2 (420 eV) relaxed those again wherever they give a value, with no wider search. All are on r²SCAN+rVV10's lattice. In the DFT code each final energy had a search for lower electronic states with collinear spins, which doesn't try every magnetic order. There is no spin–orbit, zero-point or thermal term, and no vibrations were calculated. The free atom is in each method's lowest state, which needn't be the real atom's.", "search": "The learned potentials PET-MAD-S v1.6.0 and PET-OMat-S v1.0.0 (with D3) and a third one relaxed 370 random, grown and altered starts, and any that split or came within 4.3 Å of its periodic image was dropped. r²SCAN+rVV10 at 450 eV on a 1×1 k-mesh shifted off Γ began to relax 14 of their low structures, and went on with 6, of which 3 had the full settings. A potential also chose some of the relaxations' steps, but every structure here ends on DFT's own forces (at most 0.06 eV/Å, or 0.08 in the other relaxed methods).", "definitions": "A cluster is heaped if an atom sits on top of others, or stands over 1.2 Å above one and clearly further from the slab, so an upright one counts. Any other is called flat, and can be tilted, puckered or even three-dimensional. Either may be a saddle. One under which a bond of the slab has parted counts apart, as reacted. Reactions, alloying and defects weren't searched for. But for their difference, the energies are of the lower of flat and heaped, and a positive binding is a gain.", "known_errors": "This method missed our own marks against measurements. In r²SCAN+rVV10, dimers' binding on metals had a median error of 47% (0.09 eV; always guessing the measured median gives 34%), too strong in 6 of 14, with the right sign in 10 of 11 changes over 0.1 eV. Lone atoms' binding, nearly all on metals, had a median error of 26% (0.53 eV; always guessing the measured median gives 15%), too strong in 21 of 26, with the right sign in 48 of 62 changes over 0.1 eV. Whether the flat cluster of six is the lower gave the observed wetting in 50 of 59 pairs, and wrongly said 'wets' in 9 and 'does not wet' in 0, while guessing that metals alone are wetted gets 50. No nitride, silica or passivated face was among these. A search of twice the effort from another seed, on 25 random pairs of this sort, ended over 0.1 eV lower for 8 of 129 structures and as much higher for 1 (by at most 1.2 eV, or 11% of that one's binding against free atoms). It found 6 forms that the first hadn't, and missed 3. With a denser mesh (and a metal one layer thicker) or a wider sheet, the binding per atom of 12 clusters of four against free atoms moved by at most 0.09 eV (2%). Heaped less flat moved by at most 0.11 eV (10% of its mean size), but for one case whose new search missed the lowest heap, by 2.0 eV.", "doubts": ["Some of these results are doubtful; see the notes after them."], "energies_eV": {"binding per atom, against lone adatoms": {"r²SCAN+rVV10": 0.53, "PBEsol": 0.59, "rev-vdW-DF2": 0.49}, "binding of the last atom, against a lone adatom": {"r²SCAN+rVV10": 0.51, "PBEsol": 0.62, "rev-vdW-DF2": 0.49}, "energy per atom over the bulk metal": {"r²SCAN+rVV10": 0.67, "PBEsol": 0.54, "rev-vdW-DF2": 0.52}, "binding per atom, against free atoms": {"r²SCAN+rVV10": 3.15, "PBEsol": 3.19, "rev-vdW-DF2": 2.85}}, "agreement_on_the_sign": {"binding per atom, against lone adatoms": "all 3 methods agree"}, "forms_not_found": {"heaped": "Of the heaped structures that r²SCAN+rVV10 followed, 2 became flat and 1 fell apart."}, "reacted_over_the_lowest_intact_in_r²SCAN+rVV10_eV": 0.08, "structures_in_r²SCAN+rVV10": {"surface_cell_ang": [[12.49, 0.0], [0.0, 11.77]], "flat": {"shape": "a line", "raised_atoms": 0, "distances_between_neighbours_ang": [2.68, 2.68], "each_atom's_nearest_in_the_slab_ang": ["P 2.41, In 2.73", "P 2.49", "P 2.42, In 2.74"], "heights_over_the_clean_slab's_highest_atom_but_H_ang": [0.83, 0.81, 0.82], "largest_move_of_a_slab_atom_but_H_ang": 0.57, "bader_charge_e": -0.67, "atoms'_Hirshfeld_moments_muB": [0.0, 0.2, 0.0], "moment_of_the_cell_muB": 1.0, "highest_filled_and_lowest_empty_level_on_the_mesh_from_the_vacuum_eV": [-5.26, -4.89], "binding_within_the_cluster_lifted_off_and_frozen_eV": 3.71, "binding_of_that_frozen_cluster_to_the_slab_eV": 5.74, "distance_to_its_periodic_image_ang": 7.2, "atoms_from_its_middle_ang": ["Au 2.63 -0.16 0.01", "Au 0.00 0.34 -0.01", "Au -2.63 -0.18 0.00"], "nearest_slab_atoms_ang": ["P 4.09 -1.88 -0.85", "P -4.11 -1.88 -0.86", "P -0.01 -1.95 -0.96", "In 2.04 2.29 -1.04", "In -2.06 2.28 -1.06", "In 0.00 -0.61 -3.23"]}, "reacted": {"shape": "planar", "distances_between_neighbours_ang": [2.6, 2.87], "each_atom's_nearest_in_the_slab_ang": ["P 2.32", "P 2.41, In 2.68, In 2.75", "P 2.34, P 2.41"], "heights_over_the_clean_slab's_highest_atom_but_H_ang": [0.92, 1.04, 0.04], "slab_bonds_parted": {"In–P": 1}, "largest_move_of_a_slab_atom_but_H_ang": 1.69, "bader_charge_e": -0.87, "atoms'_Hirshfeld_moments_muB": [0.1, 0.1, 0.0], "moment_of_the_cell_muB": 1.0, "highest_filled_and_lowest_empty_level_on_the_mesh_from_the_vacuum_eV": [-5.01, -4.6], "distance_to_its_periodic_image_ang": 7.7, "atoms_from_its_middle_ang": ["Au 0.51 -2.32 0.25", "Au 0.75 0.27 0.37", "Au -1.26 2.06 -0.63"], "nearest_slab_atoms_ang": ["P 0.72 -4.38 -0.80", "P -3.60 2.11 -0.54", "P 1.10 2.52 -0.39", "In 2.91 0.61 -1.18", "In -1.72 -0.72 -0.34", "In 0.68 -2.77 -2.90", "In 0.75 3.08 -2.89", "In -3.46 3.08 -2.91"]}}, "lone_adatom": {"binding_against_the_free_atom_eV": {"r²SCAN+rVV10": 2.62, "PBEsol": 2.59, "rev-vdW-DF2": 2.37}, "in_r²SCAN+rVV10": {"each_atom's_nearest_in_the_slab_ang": ["P 2.36"], "heights_over_the_clean_slab's_highest_atom_but_H_ang": [0.65], "largest_move_of_a_slab_atom_but_H_ang": 0.47, "bader_charge_e": -0.31, "atoms'_Hirshfeld_moments_muB": [0.3], "moment_of_the_cell_muB": 1.0, "highest_filled_and_lowest_empty_level_on_the_mesh_from_the_vacuum_eV": [-5.26, -4.65]}}, "free_atom's_unpaired_electrons": {"r²SCAN+rVV10": 1.0, "PBEsol": 1.0, "rev-vdW-DF2": 1.0, "HSE06+D3(BJ)": 1.0}, "bulk_metal_cohesive_energy_eV": {"r²SCAN+rVV10": 3.82, "PBEsol": 3.73, "rev-vdW-DF2": 3.37}, "clean_slab_in_r²SCAN+rVV10": {"band_edges_from_the_vacuum_on_a_2x2_mesh_through_Gamma_eV": [-5.41, -4.07]}, "other_runs": "Those of the lone adatom, the clean slab and the other references are in this pair's record of two atoms, and each smaller cluster's in its own.", "notes_on_the_results": {"doubts": ["The program questioned the state or energy of the lone adatom in PBEsol (unconfirmed_state)."]}, "run_times": ["relaxations with a learned potential, and not DFT, 3 runs (63 atoms): 1 to 10 s each on one shared H100.", "search for a cluster's structures on the learned potential PET-MAD-S v1.6.0 (63 atoms): 347 s on 8 vCPUs (AMD EPYC).", "search for a cluster's structures on the learned potential PET-OMat-S v1.0.0 (63 atoms): 212 s on 8 vCPUs (AMD EPYC).", "r²SCAN+rVV10 points of a first look at a cluster, in the DFT code, 5 runs (63 atoms): 11 to 17 s each on one H100.", "r²SCAN+rVV10 points of a first look at a cluster (first steps chosen on PET-OMat-S v1.0.0, corrected to them), in the DFT code, 4 runs (63 atoms): 16 to 50 s each on one H100.", "r²SCAN+rVV10 points of a first look at a cluster (first steps chosen on PET-MAD-S v1.6.0, corrected to them), in the DFT code, 5 runs (63 atoms): 18 to 32 s each on one H100.", "r²SCAN+rVV10 points that relax a cluster (first steps chosen on PET-OMat-S v1.0.0, corrected to them), in the DFT code, 4 runs (63 atoms): 20 to 38 s each on one H100.", "r²SCAN+rVV10 points that relax a cluster (first steps chosen on PET-MAD-S v1.6.0, corrected to them), in the DFT code (63 atoms): 34 s on one H100.", "r²SCAN+rVV10 points that relax a cluster, with the search for lower states (first steps chosen on PET-OMat-S v1.0.0, corrected to them), in the DFT code (63 atoms): 24 s on one H100.", "r²SCAN+rVV10 points that relax a cluster, with the search for lower states (first steps chosen on PET-MAD-S v1.6.0, corrected to them), in the DFT code (63 atoms): 30 s on one H100.", "r²SCAN+rVV10 points that relax a cluster, in the DFT code (63 atoms): 14 s on one H100.", "r²SCAN+rVV10 points that relax a cluster, with the search for lower states, in the DFT code (63 atoms): 75 s on one H100.", "PBEsol points that relax a cluster, with the search for lower states (first steps chosen on PET-OMat-S v1.0.0, corrected to them), in the DFT code (63 atoms): 37 s on one H100.", "rev-vdW-DF2 points that relax a cluster, with the search for lower states (first steps chosen on PET-OMat-S v1.0.0, corrected to them), in the DFT code (63 atoms): 26 s on one H100.", "r²SCAN+rVV10 single points of a cluster lifted off its slab, with the search for lower states, in the DFT code (3 atoms): 9 s on one H100."]}